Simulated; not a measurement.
{"series": "Wet etching by water, helped by H₂PO₄⁻, with 3 further water molecules: Si–OH, with OH or OSiH₃ on the centre", "what_changes": "the number of OSiH₃ groups on the centre", "about": "These values are gathered from the members' own records, and the series may have further members that aren't given here. A pair of members is compared in the methods that have both. The methods disagree on it if two put it in opposite orders, each by more than any stated margin, and it's otherwise too close to tell if one is within that margin. Signs are counted likewise. A percentage is null where the mean size is within the margin. Agreement between methods doesn't show that they're right.", "quantities": [{"quantity": "the free-energy barrier at 25 °C, in kJ/mol, as the largest rise from the separate reactants, their complex or an intermediate", "methods_and_checks": ["Each cluster is a free molecule, whose name gives the bond that breaks after a dash, or as atoms 1 and 2 of its SMILES, and one step's rate isn't a film's etch rate. The functionals' values are def2-TZVPD single points by PySCF 2.15.1, in SMD water unless another continuum is named, on B3LYP-D4's structures, which a learned potential proposed, and with B3LYP-D4's vibrations. Any CCSD(T) is Psi4 1.11's DLPNO, with MP2's correction to the basis limit and ωB97M-V's solvation. The separate reactants are the cluster alone, and the etchant with its waters, each at 1 mol/L but for water, which is pure. Every method's barrier is along the path whose top is the lowest found by ωB97M-V, though it may start from a minimum beside that path, and every method's highest free energy is on that same path, which needn't be the lowest by the other methods. These calculations missed their check against measurements. ωB97M-V's barriers are 13 kJ/mol (17%) off on average for molecules in water, and order 49 of 53 clearly different pairs rightly, but its differences are about as far off as the measured ones are large. Against films' etch rates it's 27 kJ/mol (30%) off for Si, Ge and their compounds, and 44 (54%) too low for metals' oxides. It orders only 24 of 35 clear pairs of films rightly, and wrongly makes nitride faster than silica in dilute HF, and Ge slower than Si in H₂O₂.", "Water's own path also runs in such a bath, so a barrier above water's doesn't mean that this etchant slows the step."], "members": [{"member": "Si(OH)₃–OH", "note": "Associative.", "ωB97M-V": 59.4, "PBE0-D3(BJ)": 62.7, "r²SCAN-D4": 60.0, "LC-ωPBE-D3(BJ)": 57.9, "ωB97M-V in C-PCM": 59.6}, {"member": "Si(OSiH₃)₃–OH", "note": "Associative.", "ωB97M-V": 56.1, "PBE0-D3(BJ)": 58.4, "LC-ωPBE-D3(BJ)": 58.8, "ωB97M-V in C-PCM": 52.3}]}, {"quantity": "the path's highest free energy above the separate reactants at 25 °C, in kJ/mol", "methods_and_checks": ["Each cluster is a free molecule, whose name gives the bond that breaks after a dash, or as atoms 1 and 2 of its SMILES, and one step's rate isn't a film's etch rate. The functionals' values are def2-TZVPD single points by PySCF 2.15.1, in SMD water unless another continuum is named, on B3LYP-D4's structures, which a learned potential proposed, and with B3LYP-D4's vibrations. Any CCSD(T) is Psi4 1.11's DLPNO, with MP2's correction to the basis limit and ωB97M-V's solvation. The separate reactants are the cluster alone, and the etchant with its waters, each at 1 mol/L but for water, which is pure. Every method's barrier is along the path whose top is the lowest found by ωB97M-V, though it may start from a minimum beside that path, and every method's highest free energy is on that same path, which needn't be the lowest by the other methods. These calculations missed their check against measurements. ωB97M-V's barriers are 13 kJ/mol (17%) off on average for molecules in water, and order 49 of 53 clearly different pairs rightly, but its differences are about as far off as the measured ones are large. Against films' etch rates it's 27 kJ/mol (30%) off for Si, Ge and their compounds, and 44 (54%) too low for metals' oxides. It orders only 24 of 35 clear pairs of films rightly, and wrongly makes nitride faster than silica in dilute HF, and Ge slower than Si in H₂O₂.", "Water's own path also runs in such a bath, so a barrier above water's doesn't mean that this etchant slows the step."], "members": [{"member": "Si(OH)₃–OH", "ωB97M-V": 59.4, "PBE0-D3(BJ)": 56.9, "r²SCAN-D4": 53.2, "LC-ωPBE-D3(BJ)": 57.9, "ωB97M-V in C-PCM": 53.7}, {"member": "Si(OSiH₃)₃–OH", "ωB97M-V": 56.1, "PBE0-D3(BJ)": 58.4, "LC-ωPBE-D3(BJ)": 58.8, "ωB97M-V in C-PCM": 52.3}]}]}